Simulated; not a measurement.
{"material": "Pmmn TaNi₃(001) on Pm-3m Mg₃NF₃(100)", "family": "metals on semiconductors and insulators", "design": {"substrate": "Mg3NF3", "film": "TaNi3", "fit": 1}, "method": "One abrupt interface between two stoichiometric slabs in vacuum, at 0 K, with the film strained to the substrate. Indices are on the axes of each space group's standard setting. Each crystal was relaxed beforehand in r²SCAN+rVV10 in VASP. The learned potential PET-MAD ranked its faces and endings, and with D3 chose the arrangement, and but for magnetic metals and some other magnets set the film's thinning and inner displacements and each slab's far face, which DFT holds as they are. r²SCAN+rVV10 in our DFT code (PAW, 480 eV, dipole correction) relaxed up to 6 Å on each side of the interface, and the same atoms of each slab alone, for up to three pairs of endings. The values are those of the pair with the highest work of separation less the cost of its two cuts, which is the potential's less what the bare slabs gain in DFT. Band edges are those of the unstrained bulk crystals in HSE06, plus any spin–orbit shift from r²SCAN in VASP, lined up by the atoms' potentials in each slab's middle, and followed to the interface along any field there.", "check_against_measurements": {"summary": "The barriers were compared with published measurements on 249 pairs, whatever face was measured and with a pair's two barriers related by its measured gap, and were 0.45 eV off for electrons and 0.53 for holes (root mean square), with the largest misses on wide gaps. Their differences between two substrates under one metal beat predicting none, though for electrons only narrowly without the gaps of over 5 eV, but those between two metals on one substrate didn't: they were 0.44 eV off against 0.38, though 70% of those measured at 0.2 eV or more had the right sign. The works were compared with those of 62 pairs, mostly from liquid drops on ceramics or glass and then raised by 28% (the median by which the solid metals' calculated surface energies exceed their liquids' measured surface tensions), and were 0.76 J/m² too high on average, most of all on nitrides, SiC and diamond, and their differences were worse than predicting none (1.04 against 0.54 J/m²). The dipole is unchecked. Where two metals' barriers were calculated to differ by 0.65 eV or more, the measured difference was typically a third of that, so a ranking of metals is the calculation's, and may not hold in real contacts. The 25 electron barriers that were calculated at 0.6 eV or less, with 1.5 eV or more for holes, were 0.5 eV too low on average. About a fifth of the library was added after this comparison: most of its magnets, ordered alloys and semimetals, every crystal of over 24 atoms, and those with Pr, Nd or a noble gas. Eleven electron barriers with those metals, seven of them Cr's, were then 0.77 eV off, or 0.43 without Cr on BN, which was 2.2 eV too low. Three more were stopped unfinished.", "properties": {"electron barrier": {"bar": "missed, with an error in a change of substrate of 0.63 eV, against a bar of 0.40 and 1.31 for predicting no change", "least_change_taken_as_resolved": "0.65 eV"}, "hole barrier": {"bar": "missed, with an error in a change of substrate of 0.80 eV, against a bar of 0.40 and 1.71 for predicting no change", "least_change_taken_as_resolved": "0.8 eV"}}, "failed": {"a barrier's change between two metals on one substrate": "an error of 0.44 eV, against a bar of 0.40 and 0.38 for predicting no change", "work of separation": "an error in a change of 1.04 J/m², against a bar of 0.45 and 0.54 for predicting no change"}}, "known_limit": "Against measurements of liquid metals on crystals with a gap, this method's works of separation did worse than predicting no change. They are those of ideal, clean faces, and can be many times the measured ones, above all on diamond, SiC and nitrides.", "warnings": ["Nothing tests how far the two crystals would react in time, or whether this interface could be grown. Other faces, endings or oxygen contents can give very different values."], "substrate": {"formula": "Mg3NF3", "space_group": "Pm-3m", "lattice_lengths_A": [4.181, 4.181, 4.181], "face": "(100)", "cells_in_the_ending": 1, "outer_planes_before_relaxing": "Mg₂NF, MgF₂ at 2.1 Å", "on_the_relaxed_bare_face": "each element's outermost atom lies at a depth of 0.0 Å for F, 0.2 Å for Mg and 0.2 Å for N", "hse06_gap_eV": 5.48, "r2scan_rvv10_gap_without_spin_orbit_coupling_eV": 4.52, "spin_orbit_coupling_included": false, "bare_ionisation_energy_eV": 6.04, "bare_electron_affinity_eV": 0.56}, "film": {"formula": "TaNi3", "space_group": "Pmmn", "lattice_lengths_A": [4.198, 5.043, 4.493], "face": "(001)", "cells_in_the_ending": 1, "outer_planes_before_relaxing": "Ni₂, TaNi at 0.8 Å, TaNi at 2.3 Å", "on_the_relaxed_bare_face": "each element's outermost atom lies at a depth of 0.0 Å for Ni and 0.8 Å for Ta", "note": "The lattice lengths are the unstrained crystal's, and the bare levels the strained film's.", "bare_work_function_eV": 4.9}, "fit": "4 cells of TaNi₃(001) on 5 of Mg₃NF₃(100), with [100] along [010], in 87.4 Å² and 271 atoms; the film is strained by +3.6% and −0.4% in the plane and −1.2% along its normal", "values": {"electron_barrier_eV": 2.45, "hole_barrier_eV": 3.03, "work_of_separation_J_per_m2": 1.53, "shortest_distance_across_A": 2.01, "interface_dipole_eV": 1.89}, "standard_errors": {}, "definitions": {"electron_barrier_eV": "The substrate's conduction edge less the Fermi level.", "hole_barrier_eV": "The Fermi level less the substrate's valence edge.", "work_of_separation_J_per_m2": "The energy to part the interface into two relaxed slabs, with the film still strained.", "shortest_distance_across_A": "The shortest distance between an atom of the substrate and one of the film.", "interface_dipole_eV": "How far joining raises the film's levels against the substrate's, from where a common vacuum level puts them."}, "search": ["the learned potential PET-MAD, with D3's dispersion, relaxed 32 placings of 2 pairs of endings, and has a work of separation of 1.91 J/m² for this one", "Mg₃NF₃ ends, before relaxing and in one cell of its face, in Mg₂NF, MgF₂ at 2.1 Å", "TaNi₃ ends, before relaxing and in one cell of its face, in Ni₂, TaNi at 0.8 Å, TaNi at 2.3 Å"], "other_endings": ["in the same DFT with Mg₃NF₃ ending in MgF₂, Mg₂NF at 2.1 Å, which ranks 0.78 J/m² behind: electron barrier 3.76 eV, hole barrier 1.72 eV, dipole +1.29 eV and work of separation 0.75 J/m², with a bare ionisation energy of 5.32 eV for Mg₃NF₃ and Ni–F nearest across (its joined cell's furthest atom, of F, moved 0.17 Å)"], "bonding": "shortest distance across 2.01 Å (Ni–N, the film's atom first); contacts within 1.17 times their covalent radii and 0.7 Å of both atoms' shortest: Ni–N 4.6 per nm² at 2.01–2.06 Å, Ni–Mg 12.6 per nm² at 2.49–2.94 Å, Ta–Mg 4.6 per nm² at 3.20–3.30 Å", "structure": {"cell_A": [[4.181, 0.0, 0.0], [0.0, 20.906, 0.0], [0.0, 0.0, 46.08]], "symbols": "Mg F F Mg Mg N F Mg F F Mg Mg N F Mg F F Mg Mg N F Mg F F Mg Mg N F Mg F F Mg Mg N F Mg F F Mg Mg N F Mg F F Mg Mg N F Mg F F Mg Mg N F Mg F F Mg Mg N F Mg F F Mg Mg N F Mg F F Mg Mg N F Mg F F Mg Mg N F Mg F F Mg Mg N F Mg F F Mg Mg N F Mg F F Mg Mg N F Mg F F Mg Mg N F Mg F F Mg Mg N F Mg F F Mg Mg N F Mg F F Mg Mg N F Mg F F Mg Mg N F Mg F F Mg Mg N F Mg F F Mg Mg N F Mg F F Mg Mg N F Mg F F Mg Mg N F Mg F F Mg Mg N F Ni Ni Ni Ta Ta Ni Ni Ni Ni Ni Ni Ta Ta Ni Ni Ni Ni Ni Ni Ta Ta Ni Ni Ni Ni Ni Ni Ta Ta Ni Ni Ni Ni Ni Ni Ta Ta Ni Ni Ni Ni Ni Ni Ta Ta Ni Ni Ni Ni Ni Ni Ta Ta Ni Ni Ni Ni Ni Ni Ta Ta Ni Ni Ni Ni Ni Ni Ta Ta Ni Ni Ni Ni Ni Ni Ta Ta Ni Ni Ni Ni Ni Ni Ta Ta Ni Ni Ni Ni Ni Ni Ta Ta Ni Ni Ni", "substrate_atoms": 175, "positions_from_the_learned_potential_A": [[2.09, 2.09, 6.7], [2.08, 20.9, 6.63], [4.18, 2.09, 6.63], [4.18, 2.09, 8.72], [2.09, 20.9, 8.72], [2.09, 2.09, 8.75], [4.18, 20.9, 8.76], [2.09, 2.09, 10.84], [2.09, 20.91, 10.84], [4.18, 2.09, 10.84], [0.0, 2.09, 12.94], [2.09, 0.0, 12.94], [2.09, 2.09, 12.94], [0.0, 0.0, 12.94], [2.09, 2.09, 15.03], [2.09, 0.0, 15.03], [0.0, 2.09, 15.03], [0.0, 2.09, 17.12], [2.09, 0.0, 17.12], [2.09, 2.09, 17.12], [0.0, 0.0, 17.12], [2.09, 2.09, 19.21], [2.09, 0.0, 19.21], [0.0, 2.09, 19.21], [0.0, 2.09, 21.32], [2.09, 0.0, 21.29], [2.09, 2.1, 21.32], [0.0, 0.0, 21.32], [2.09, 2.07, 23.4], [2.09, 20.89, 23.38], [0.0, 2.08, 23.42], [0.01, 1.99, 25.66], [2.1, 20.87, 25.42], [2.1, 2.05, 25.5], [0.01, 20.85, 25.27], [2.09, 6.27, 6.7], [2.08, 4.18, 6.63], [4.18, 6.27, 6.63], [4.18, 6.27, 8.72], [2.09, 4.18, 8.72], [2.09, 6.27, 8.75], [4.18, 4.18, 8.76], [2.09, 6.27, 10.84], [2.09, 4.18, 10.84], [4.18, 6.27, 10.84], [0.0, 6.27, 12.94], [2.09, 4.18, 12.94], [2.09, 6.27, 12.94], [0.0, 4.18, 12.94], [2.09, 6.27, 15.03], [2.09, 4.18, 15.03], [0.0, 6.27, 15.03], [0.0, 6.27, 17.12], [2.09, 4.18, 17.12], [2.09, 6.27, 17.12], [0.0, 4.18, 17.12], [2.09, 6.27, 19.21], [2.09, 4.18, 19.21], [0.0, 6.27, 19.21], [0.0, 6.27, 21.35], [2.09, 4.19, 21.3], [2.09, 6.27, 21.33], [0.0, 4.19, 21.34], [2.09, 6.27, 23.44], [2.09, 4.22, 23.44], [0.0, 6.27, 23.49], [0.01, 6.27, 25.92], [2.1, 4.11, 25.44], [2.1, 6.27, 25.81], [0.01, 4.17, 25.35], [2.09, 10.45, 6.7], [2.08, 8.36, 6.63], [4.18, 10.45, 6.63], [4.18, 10.45, 8.72], [2.09, 8.36, 8.72], [2.09, 10.45, 8.75], [4.18, 8.36, 8.76], [2.09, 10.45, 10.84], [2.09, 8.36, 10.84], [4.18, 10.45, 10.84], [0.0, 10.45, 12.94], [2.09, 8.36, 12.94], [2.09, 10.45, 12.94], [0.0, 8.36, 12.94], [2.09, 10.45, 15.03], [2.09, 8.36, 15.03], [0.0, 10.45, 15.03], [0.0, 10.45, 17.12], [2.09, 8.36, 17.12], [2.09, 10.45, 17.12], [0.0, 8.36, 17.12], [2.09, 10.45, 19.21], [2.09, 8.36, 19.21], [0.0, 10.45, 19.21], [0.0, 10.45, 21.32], [2.09, 8.36, 21.3], [2.09, 10.45, 21.31], [0.0, 8.36, 21.34], [2.09, 10.47, 23.4], [2.09, 8.33, 23.44], [0.0, 10.47, 23.42], [0.01, 10.56, 25.66], [2.1, 8.44, 25.44], [2.1, 10.5, 25.5], [0.01, 8.38, 25.34], [2.09, 14.63, 6.7], [2.08, 12.54, 6.63], [4.18, 14.63, 6.63], [4.18, 14.63, 8.72], [2.09, 12.54, 8.72], [2.09, 14.63, 8.75], [4.18, 12.54, 8.76], [2.09, 14.63, 10.84], [2.09, 12.54, 10.84], [4.18, 14.63, 10.84], [0.0, 14.63, 12.94], [2.09, 12.54, 12.94], [2.09, 14.63, 12.94], [0.0, 12.54, 12.94], [2.09, 14.63, 15.03], [2.09, 12.54, 15.03], [0.0, 14.63, 15.03], [0.0, 14.63, 17.12], [2.09, 12.54, 17.12], [2.09, 14.63, 17.12], [0.0, 12.54, 17.12], [2.09, 14.63, 19.21], [2.09, 12.54, 19.21], [0.0, 14.63, 19.21], [0.0, 14.63, 21.29], [2.09, 12.54, 21.29], [2.09, 14.64, 21.29], [0.0, 12.55, 21.31], [2.09, 14.66, 23.35], [2.09, 12.57, 23.38], [0.0, 14.64, 23.39], [0.01, 14.7, 25.49], [2.1, 12.59, 25.42], [2.1, 14.67, 25.47], [0.01, 12.61, 25.27], [2.09, 18.81, 6.7], [2.08, 16.72, 6.63], [4.18, 18.81, 6.63], [4.18, 18.81, 8.72], [2.09, 16.72, 8.72], [2.09, 18.81, 8.75], [4.18, 16.72, 8.76], [2.09, 18.81, 10.84], [2.09, 16.72, 10.84], [4.18, 18.81, 10.84], [0.0, 18.82, 12.94], [2.09, 16.72, 12.94], [2.09, 18.82, 12.94], [0.0, 16.72, 12.94], [2.09, 18.82, 15.03], [2.09, 16.72, 15.03], [0.0, 18.82, 15.03], [0.0, 18.82, 17.12], [2.09, 16.72, 17.12], [2.09, 18.82, 17.12], [0.0, 16.72, 17.12], [2.09, 18.82, 19.21], [2.09, 16.72, 19.21], [0.0, 18.82, 19.21], [0.0, 18.82, 21.29], [2.09, 16.73, 21.28], [2.09, 18.82, 21.29], [0.0, 16.73, 21.31], [2.09, 18.8, 23.36], [2.09, 16.73, 23.37], [0.0, 18.81, 23.39], [0.01, 18.76, 25.49], [2.1, 16.73, 25.45], [2.1, 18.78, 25.48], [0.0, 16.73, 25.17], [0.01, 10.17, 39.45], [0.01, 7.59, 39.45], [2.1, 8.88, 38.83], [2.1, 11.49, 38.69], [0.01, 8.88, 37.35], [0.01, 11.49, 37.19], [2.1, 10.2, 36.53], [2.1, 7.55, 36.53], [0.01, 10.18, 35.09], [0.01, 7.58, 35.09], [2.1, 8.88, 34.41], [2.1, 11.49, 34.29], [0.01, 8.88, 32.91], [0.01, 11.49, 32.78], [2.1, 10.16, 32.11], [2.1, 7.59, 32.1], [0.01, 10.12, 30.66], [0.01, 7.61, 30.68], [2.1, 8.87, 29.83], [2.1, 11.42, 29.92], [0.01, 8.84, 28.44], [0.01, 11.41, 28.43], [2.1, 10.13, 27.51], [2.1, 7.46, 27.7], [0.01, 4.94, 39.45], [0.01, 2.37, 39.45], [2.1, 3.65, 38.83], [2.1, 6.27, 38.69], [0.01, 3.65, 37.35], [0.01, 6.27, 37.19], [2.1, 4.98, 36.53], [2.1, 2.33, 36.53], [0.01, 4.95, 35.09], [0.01, 2.36, 35.09], [2.1, 3.65, 34.41], [2.1, 6.27, 34.29], [0.01, 3.65, 32.91], [0.01, 6.27, 32.78], [2.1, 4.95, 32.1], [2.1, 2.37, 32.11], [0.01, 4.92, 30.68], [0.01, 2.41, 30.67], [2.1, 3.67, 29.84], [2.1, 6.27, 29.94], [0.01, 3.69, 28.44], [0.01, 6.27, 28.53], [2.1, 5.07, 27.71], [2.1, 2.41, 27.51], [0.01, 20.62, 39.45], [0.01, 18.05, 39.45], [2.1, 19.33, 38.83], [2.1, 1.04, 38.69], [0.01, 19.33, 37.35], [0.01, 1.04, 37.19], [2.1, 20.66, 36.53], [2.1, 18.01, 36.53], [0.01, 20.63, 35.09], [0.01, 18.04, 35.09], [2.1, 19.33, 34.41], [2.1, 1.04, 34.29], [0.01, 19.33, 32.91], [0.01, 1.04, 32.78], [2.1, 20.64, 32.1], [2.1, 17.98, 32.05], [0.01, 20.64, 30.69], [0.01, 18.0, 30.64], [2.1, 19.3, 29.98], [2.1, 1.11, 29.92], [0.01, 19.37, 28.58], [0.01, 1.12, 28.43], [2.1, 20.78, 27.92], [2.09, 18.45, 27.46], [0.01, 15.39, 39.45], [0.01, 12.82, 39.45], [2.1, 14.1, 38.83], [2.1, 16.72, 38.69], [0.01, 14.11, 37.35], [0.01, 16.72, 37.19], [2.1, 15.43, 36.53], [2.1, 12.78, 36.53], [0.01, 15.4, 35.09], [0.01, 12.81, 35.09], [2.1, 14.11, 34.41], [2.1, 16.72, 34.29], [0.01, 14.11, 32.91], [0.01, 16.72, 32.78], [2.1, 15.46, 32.05], [2.1, 12.8, 32.1], [0.01, 15.44, 30.64], [0.01, 12.8, 30.69], [2.1, 14.14, 29.97], [2.1, 16.72, 29.62], [0.01, 14.07, 28.58], [0.01, 16.72, 28.21], [2.1, 14.99, 27.46], [2.1, 12.66, 27.92]], "relaxed_positions_A": [[2.09, 2.09, 6.7], [2.08, 20.9, 6.63], [4.18, 2.09, 6.63], [4.18, 2.09, 8.72], [2.09, 20.9, 8.72], [2.09, 2.09, 8.75], [4.18, 20.9, 8.76], [2.09, 2.09, 10.84], [2.09, 20.91, 10.84], [4.18, 2.09, 10.84], [0.0, 2.09, 12.94], [2.09, 0.0, 12.94], [2.09, 2.09, 12.94], [0.0, 0.0, 12.94], [2.09, 2.09, 15.03], [2.09, 0.0, 15.03], [0.0, 2.09, 15.03], [0.0, 2.09, 17.12], [2.09, 0.0, 17.12], [2.09, 2.09, 17.12], [0.0, 0.0, 17.12], [2.09, 2.09, 19.21], [2.09, 0.0, 19.21], [0.0, 2.09, 19.21], [0.0, 2.1, 21.32], [2.09, 0.0, 21.3], [2.09, 2.1, 21.31], [0.0, 0.0, 21.3], [2.09, 2.08, 23.4], [2.09, 20.89, 23.39], [0.0, 2.08, 23.41], [0.0, 2.01, 25.66], [2.09, 20.89, 25.45], [2.09, 2.07, 25.5], [0.0, 20.85, 25.27], [2.09, 6.27, 6.7], [2.08, 4.18, 6.63], [4.18, 6.27, 6.63], [4.18, 6.27, 8.72], [2.09, 4.18, 8.72], [2.09, 6.27, 8.75], [4.18, 4.18, 8.76], [2.09, 6.27, 10.84], [2.09, 4.18, 10.84], [4.18, 6.27, 10.84], [0.0, 6.27, 12.94], [2.09, 4.18, 12.94], [2.09, 6.27, 12.94], [0.0, 4.18, 12.94], [2.09, 6.27, 15.03], [2.09, 4.18, 15.03], [0.0, 6.27, 15.03], [0.0, 6.27, 17.12], [2.09, 4.18, 17.12], [2.09, 6.27, 17.12], [0.0, 4.18, 17.12], [2.09, 6.27, 19.21], [2.09, 4.18, 19.21], [0.0, 6.27, 19.21], [0.0, 6.27, 21.36], [2.09, 4.19, 21.31], [2.09, 6.27, 21.33], [0.0, 4.18, 21.32], [2.09, 6.27, 23.46], [2.09, 4.22, 23.44], [0.0, 6.27, 23.46], [0.0, 6.27, 25.94], [2.09, 4.13, 25.45], [2.09, 6.27, 25.78], [0.0, 4.16, 25.37], [2.09, 10.45, 6.7], [2.08, 8.36, 6.63], [4.18, 10.45, 6.63], [4.18, 10.45, 8.72], [2.09, 8.36, 8.72], [2.09, 10.45, 8.75], [4.18, 8.36, 8.76], [2.09, 10.45, 10.84], [2.09, 8.36, 10.84], [4.18, 10.45, 10.84], [0.0, 10.45, 12.94], [2.09, 8.36, 12.94], [2.09, 10.45, 12.94], [0.0, 8.36, 12.94], [2.09, 10.45, 15.03], [2.09, 8.36, 15.03], [0.0, 10.45, 15.03], [0.0, 10.45, 17.12], [2.09, 8.36, 17.12], [2.09, 10.45, 17.12], [0.0, 8.36, 17.12], [2.09, 10.45, 19.21], [2.09, 8.36, 19.21], [0.0, 10.45, 19.21], [0.0, 10.45, 21.32], [2.09, 8.36, 21.31], [2.09, 10.45, 21.31], [0.0, 8.36, 21.32], [2.09, 10.46, 23.4], [2.09, 8.33, 23.44], [0.0, 10.46, 23.41], [0.0, 10.54, 25.66], [2.09, 8.42, 25.45], [2.09, 10.48, 25.5], [0.0, 8.38, 25.37], [2.09, 14.63, 6.7], [2.08, 12.54, 6.63], [4.18, 14.63, 6.63], [4.18, 14.63, 8.72], [2.09, 12.54, 8.72], [2.09, 14.63, 8.75], [4.18, 12.54, 8.76], [2.09, 14.63, 10.84], [2.09, 12.54, 10.84], [4.18, 14.63, 10.84], [0.0, 14.63, 12.94], [2.09, 12.54, 12.94], [2.09, 14.63, 12.94], [0.0, 12.54, 12.94], [2.09, 14.63, 15.03], [2.09, 12.54, 15.03], [0.0, 14.63, 15.03], [0.0, 14.63, 17.12], [2.09, 12.54, 17.12], [2.09, 14.63, 17.12], [0.0, 12.54, 17.12], [2.09, 14.63, 19.21], [2.09, 12.54, 19.21], [0.0, 14.63, 19.21], [0.0, 14.63, 21.3], [2.09, 12.54, 21.3], [2.09, 14.63, 21.29], [0.0, 12.54, 21.3], [2.09, 14.64, 23.37], [2.09, 12.56, 23.39], [0.0, 14.63, 23.39], [0.0, 14.68, 25.51], [2.09, 12.56, 25.45], [2.09, 14.67, 25.49], [0.0, 12.6, 25.27], [2.09, 18.81, 6.7], [2.08, 16.72, 6.63], [4.18, 18.81, 6.63], [4.18, 18.81, 8.72], [2.09, 16.72, 8.72], [2.09, 18.81, 8.75], [4.18, 16.72, 8.76], [2.09, 18.81, 10.84], [2.09, 16.72, 10.84], [4.18, 18.81, 10.84], [0.0, 18.82, 12.94], [2.09, 16.72, 12.94], [2.09, 18.82, 12.94], [0.0, 16.72, 12.94], [2.09, 18.82, 15.03], [2.09, 16.72, 15.03], [0.0, 18.82, 15.03], [0.0, 18.82, 17.12], [2.09, 16.72, 17.12], [2.09, 18.82, 17.12], [0.0, 16.72, 17.12], [2.09, 18.82, 19.21], [2.09, 16.72, 19.21], [0.0, 18.82, 19.21], [0.0, 18.82, 21.3], [2.09, 16.72, 21.28], [2.09, 18.82, 21.29], [0.0, 16.72, 21.29], [2.09, 18.81, 23.37], [2.09, 16.72, 23.36], [0.0, 18.82, 23.39], [0.0, 18.77, 25.51], [2.09, 16.72, 25.44], [2.09, 18.78, 25.49], [0.0, 16.72, 25.18], [0.01, 10.17, 39.5], [0.0, 7.59, 39.5], [2.1, 8.88, 38.88], [2.1, 11.49, 38.74], [0.0, 8.88, 37.4], [0.01, 11.49, 37.24], [2.1, 10.21, 36.58], [2.1, 7.55, 36.58], [0.0, 10.18, 35.14], [0.01, 7.58, 35.14], [2.09, 8.88, 34.46], [2.1, 11.49, 34.34], [0.0, 8.88, 32.96], [0.0, 11.49, 32.84], [2.09, 10.17, 32.15], [2.09, 7.58, 32.15], [0.0, 10.13, 30.71], [0.0, 7.6, 30.72], [2.09, 8.85, 29.91], [2.09, 11.42, 29.94], [0.0, 8.86, 28.5], [0.0, 11.44, 28.45], [2.09, 10.18, 27.54], [2.09, 7.46, 27.75], [0.01, 4.94, 39.5], [0.0, 2.37, 39.5], [2.1, 3.65, 38.88], [2.1, 6.27, 38.74], [0.0, 3.66, 37.4], [0.01, 6.27, 37.24], [2.1, 4.98, 36.58], [2.1, 2.33, 36.58], [0.0, 4.95, 35.14], [0.01, 2.36, 35.14], [2.09, 3.65, 34.46], [2.1, 6.27, 34.34], [0.0, 3.65, 32.96], [0.0, 6.27, 32.84], [2.09, 4.95, 32.15], [2.1, 2.37, 32.15], [0.0, 4.93, 30.72], [0.0, 2.4, 30.71], [2.09, 3.68, 29.91], [2.09, 6.27, 29.96], [0.0, 3.67, 28.5], [0.0, 6.27, 28.56], [2.09, 5.07, 27.75], [2.09, 2.36, 27.54], [0.01, 20.62, 39.5], [0.0, 18.05, 39.5], [2.1, 19.33, 38.88], [2.1, 1.04, 38.74], [0.0, 19.33, 37.4], [0.01, 1.04, 37.24], [2.1, 20.66, 36.58], [2.1, 18.01, 36.58], [0.0, 20.63, 35.14], [0.01, 18.04, 35.14], [2.09, 19.33, 34.46], [2.1, 1.04, 34.34], [0.0, 19.33, 32.96], [0.0, 1.04, 32.84], [2.09, 20.65, 32.16], [2.1, 17.98, 32.12], [0.0, 20.66, 30.74], [0.0, 17.98, 30.7], [2.09, 19.32, 30.07], [2.09, 1.11, 29.94], [0.0, 19.34, 28.66], [0.0, 1.09, 28.45], [2.09, 20.73, 27.96], [2.09, 18.41, 27.47], [0.01, 15.39, 39.5], [0.0, 12.82, 39.5], [2.1, 14.11, 38.88], [2.1, 16.72, 38.74], [0.0, 14.11, 37.4], [0.01, 16.72, 37.24], [2.1, 15.43, 36.58], [2.1, 12.78, 36.58], [0.0, 15.4, 35.14], [0.01, 12.81, 35.14], [2.09, 14.11, 34.46], [2.1, 16.72, 34.34], [0.0, 14.11, 32.96], [0.0, 16.72, 32.84], [2.09, 15.46, 32.12], [2.1, 12.79, 32.16], [0.0, 15.46, 30.7], [0.0, 12.78, 30.74], [2.09, 14.13, 30.07], [2.09, 16.72, 29.69], [0.0, 14.1, 28.66], [0.0, 16.72, 28.29], [2.09, 15.03, 27.47], [2.09, 12.71, 27.96]], "largest_force_eV_per_A": 0.05}, "run_times": ["structure search with the learned potential PET-MAD and D3 (271 atoms): 502 s on 16 vCPUs (AMD EPYC).", "r²SCAN+rVV10 potentials and edges of a bulk crystal in our DFT code (7 atoms): 17 s on 16 vCPUs (Intel Xeon).", "HSE06 band edges of a bulk crystal in our DFT code (7 atoms): 4 s on 16 vCPUs (Intel Xeon).", "r²SCAN+rVV10 relaxation of a slab in our DFT code, 5 runs (96 to 271 atoms): 103 to 3,912 s each on 16 vCPUs (AMD EPYC, Intel Xeon).", "r²SCAN+rVV10 single point of a slab in our DFT code, 2 runs (271 atoms): 617 to 743 s each on 60 vCPUs (Intel Xeon).", "r²SCAN+rVV10 single point of a slab in our DFT code, 3 runs (96 to 175 atoms): 280 to 372 s each on 16 vCPUs (AMD EPYC, Intel Xeon)."]}